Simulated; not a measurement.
{"subject": "Segregation of Nb to the Σ11 (113)[1-10] symmetric tilt boundary of Mo (bcc)", "series": ["Guests at the Σ11 (113)[1-10] symmetric tilt boundary of Mo (bcc), in which the guest changes", "Nb at the grain boundaries of Mo (bcc), in which the boundary changes", "Nb at the Σ11 (113)[1-10] symmetric tilt boundary of bcc metals, in which the host changes"], "method": "Plane-wave PAW r²SCAN in our DFT code, at a cutoff of 450 eV, with no spin–orbit coupling, zero-point energy or entropy. The periodic cell has 168 sites and one guest for every 0.99 nm² of the boundary, 10.0 Å from its images. Its size is fixed, and its second boundary, whose atoms are held, is 13.6 Å away. The learned potential PET-MAD proposed forms at the boundary from 31 starts. r²SCAN relaxed 7 of those forms, mostly the likeliest to be lowest. The perfect crystal, in a cell of 128 sites, was searched likewise. The starts had the guest both on sites and in holes, and an atom that it replaces goes to the perfect crystal. A guest beside a vacancy wasn't tried, and a large one may lie lower there. Relaxations ran to 0.015 eV/Å, looser than the program's default, on 4 k-points with a Gaussian smearing of 0.25 eV. Each energy is a single point on 22 k-points, at a smearing of 0.15 eV, with a search for lower electronic states, extrapolated to no smearing. In those the program solves a few k-points and interpolates to the rest, which isn't its default, and the search's trials take a coarser mesh. The other cells' meshes are about as dense. The other methods are such single points on r²SCAN's lowest structures, scaled to their own volume of Mo: PBEsol (300 eV, lengths × 0.9932) and RPBE (300 eV, lengths × 1.008). Neighbours are an element's atoms up to 1.25 times as far as its nearest. A segregation energy is a form's energy less that of the guest's lowest form in the perfect crystal, so a negative one means that the boundary binds it. Whether the guest would dissolve or precipitate isn't tested.", "known_errors": "In our tests on 14 cases in metals, twice the area moved the lowest segregation energy by 0.04 eV on average (6% of the mean size, and at most 0.20 eV), and the change in the work of separation by 0.05 eV on average (5% of the mean size, and at most 0.39 eV). Harder searches on other potentials found a form over 0.05 eV lower, in the bulk or at the boundary, in none of 40 random cases, and on the faces in 1 of 40.", "lab_check": "This sort missed its lab check, of segregation energies in metals. Differences between guests' enthalpies in one metal were off by 0.43 eV, or 139% of their measured size. The median of three of our higher-energy boundaries stood for a polycrystal. Ours is the lowest site's energy at 0 K, while a measurement is made hot, and averages over many sites.", "clean_boundary": {"method": "r²SCAN", "crystal": "bcc", "sigma": 11, "disorientation_deg": 50.48, "energy_J_m2": 2.032, "excess_volume_A": 0.28, "work_of_separation_J_m2": 4.6, "roomiest_hole_radius_A": 2.22, "roomiest_hole_radius_in_the_bulk_A": 1.76, "repeat_in_coincidence_cells": 1, "found_by": "A search of 5,109 trials on interatomic potentials, ranked by the learned PET-MAD, varied the grains' slide, the boundary's number of atoms and its repeat, at the crystal's composition. r²SCAN relaxed the lowest candidates, and this is the lowest of those that ended soundly, or the simplest that ties with it."}, "in_the_perfect_crystal": [{"form": "in place of Mo", "r²SCAN": {"site_without_the_guest": {"neighbours": "14 Mo at a mean 2.91 Å", "Voronoi_volume_A3": 15.6}, "guest_to_neighbours_A": {"Mo": [2.75, 2.75, 2.75, 2.75, 2.75, 2.75, 2.75, 2.75, 3.16, 3.16, 3.16, 3.16, 3.16, 3.16]}, "guest_Voronoi_volume_A3": 15.9, "largest_move_of_the_host_A": 0.02, "guest_Bader_charge_e": 0.69}}], "at_the_boundary": [{"form": "in place of Mo, 0.4 Å from the plane (the roomiest site)", "such_places_per_nm2": 3.04, "r²SCAN": {"site_without_the_guest": {"neighbours": "10 Mo at a mean 3.01 Å", "Voronoi_volume_A3": 19.8}, "guest_to_neighbours_A": {"Mo": [2.7, 3.01, 3.01, 3.02, 3.1, 3.1, 3.13, 3.15, 3.19, 3.21, 3.21, 3.28, 3.28, 3.28, 3.28]}, "guest_Voronoi_volume_A3": 20.2, "largest_move_of_the_host_A": 0.06, "guest_Bader_charge_e": 0.9, "segregation_energy_eV": -0.57}}, {"form": "in place of Mo, 2.7 Å from the plane", "such_places_per_nm2": 3.04, "r²SCAN": {"site_without_the_guest": {"neighbours": "14 Mo at a mean 2.96 Å", "Voronoi_volume_A3": 16.7}, "guest_to_neighbours_A": {"Mo": [2.7, 2.75, 2.75, 2.76, 2.82, 2.82, 2.9, 3.03, 3.03, 3.19, 3.19, 3.2, 3.28, 3.35]}, "guest_Voronoi_volume_A3": 17.2, "largest_move_of_the_host_A": 0.08, "guest_Bader_charge_e": 0.73, "segregation_energy_eV": -0.09}}, {"form": "in place of Mo, 3.1 Å from the plane", "such_places_per_nm2": 3.04, "r²SCAN": {"site_without_the_guest": {"neighbours": "14 Mo at a mean 2.93 Å", "Voronoi_volume_A3": 16.0}, "guest_to_neighbours_A": {"Mo": [2.69, 2.75, 2.75, 2.75, 2.81, 2.81, 2.91, 3.04, 3.04, 3.18, 3.2, 3.2, 3.26, 3.35]}, "guest_Voronoi_volume_A3": 17.1, "largest_move_of_the_host_A": 0.52, "guest_Bader_charge_e": 0.73, "segregation_energy_eV": -0.06}}, {"form": "in place of Mo, 0.2 Å from the plane", "such_places_per_nm2": 3.04, "r²SCAN": {"site_without_the_guest": {"neighbours": "14 Mo at a mean 2.97 Å", "Voronoi_volume_A3": 16.7}, "guest_to_neighbours_A": {"Mo": [2.73, 2.78, 2.78, 2.8, 2.8, 2.81, 2.88, 2.89, 3.19, 3.23, 3.25, 3.25, 3.27, 3.27]}, "guest_Voronoi_volume_A3": 17.2, "largest_move_of_the_host_A": 0.12, "guest_Bader_charge_e": 0.62, "segregation_energy_eV": -0.04}}, {"form": "in place of Mo, 1.3 Å from the plane", "such_places_per_nm2": 3.04, "r²SCAN": {"site_without_the_guest": {"neighbours": "11 Mo at a mean 2.89 Å", "Voronoi_volume_A3": 17.1}, "guest_to_neighbours_A": {"Mo": [2.71, 2.76, 2.76, 2.8, 2.8, 2.81, 2.9, 2.94, 3.23, 3.23, 3.26, 3.35, 3.35]}, "guest_Voronoi_volume_A3": 17.8, "largest_move_of_the_host_A": 0.08, "guest_Bader_charge_e": 0.62, "segregation_energy_eV": -0.01}}, {"form": "in place of Mo, 1.7 Å from the plane", "such_places_per_nm2": 3.04, "r²SCAN": {"site_without_the_guest": {"neighbours": "13 Mo at a mean 2.93 Å", "Voronoi_volume_A3": 16.6}, "guest_to_neighbours_A": {"Mo": [2.69, 2.75, 2.75, 2.76, 2.78, 2.78, 2.87, 2.94, 3.21, 3.21, 3.21, 3.23, 3.23]}, "guest_Voronoi_volume_A3": 17.1, "largest_move_of_the_host_A": 0.07, "guest_Bader_charge_e": 0.64, "segregation_energy_eV": 0.04}}, {"form": "in place of Mo, 0.2 Å from the plane (the tightest site)", "such_places_per_nm2": 3.04, "r²SCAN": {"site_without_the_guest": {"neighbours": "11 Mo at a mean 2.77 Å", "Voronoi_volume_A3": 15.1}, "guest_to_neighbours_A": {"Mo": [2.5, 2.54, 2.73, 2.73, 2.74, 2.74, 2.88, 2.98, 2.98, 3.02, 3.03]}, "guest_Voronoi_volume_A3": 15.8, "largest_move_of_the_host_A": 0.08, "guest_Bader_charge_e": 0.42, "segregation_energy_eV": 0.42}}], "lowest_form": {"segregation_energy_eV": {"r²SCAN": -0.57, "PBEsol": -0.52, "RPBE": -0.5}, "agreement": "The methods agree on the sign. In r²SCAN, PBEsol and RPBE the boundary binds the guest. They span 0.07 eV, or 12% of the largest.", "second_code": "On the same structures and the relaxations' k-points, VASP's r²SCAN differs from our DFT code's by -0.001 eV, or 0.2% of the value."}, "cohesion": {"method": "The cell is parted at the weakest cut that was found for the clean boundary (others may be as weak) by 13 Å of vacuum, with a dipole correction, and relaxed. The change in the work of separation is the guest's energy on the faces less that in its lowest form at the boundary (Rice and Wang's measure), so a positive one strengthens it and a negative one embrittles it. This is ideal brittle parting, with no plasticity, and it matters only as far as the guest gathers there. r²SCAN relaxed 3 of the potential's forms on the faces. Some places that would also draw an added Mo atom out of the perfect crystal aren't counted for an added guest.", "lab_check": "This sort passed its lab check, of the sign of a guest's effect on cohesion in metals. Most of those measurements are loose, and the size of the change is unchecked.", "with_the_guest_in_its_lowest_form_on_or_just_under_either_face": {"form": "in place of Mo, 0.3 Å beneath the outermost plane of a face", "r²SCAN": {"site_without_the_guest": {"neighbours": "8 Mo at a mean 2.79 Å"}, "guest_to_neighbours_A": {"Mo": [2.63, 2.66, 2.72, 2.73, 2.78, 3.1, 3.1, 3.15]}, "largest_move_of_the_host_A": 0.05, "guest_Bader_charge_e": 0.42, "change_in_work_function_eV": -0.06, "segregation_energy_eV": -0.12}, "change_in_work_of_separation_eV_per_guest": {"r²SCAN": 0.45, "PBEsol": 0.39, "RPBE": 0.42}, "at_this_coverage": {"r²SCAN": {"J_m2": 0.07, "percent_of_the_clean_work": 1.6}}, "agreement": "The methods agree on the sign. In r²SCAN, PBEsol and RPBE it raises the work of separation of the boundary. They span 0.06 eV, or 13% of the largest."}, "with_the_guest_left_where_that_cut_finds_it": {"form": "in place of Mo, 0.7 Å beneath the outermost plane of a face, though open to the vacuum", "r²SCAN": {"site_without_the_guest": {"neighbours": "8 Mo at a mean 2.83 Å"}, "guest_to_neighbours_A": {"Mo": [2.7, 2.74, 2.74, 2.75, 2.79, 3.13, 3.13, 3.16, 3.16, 3.18]}, "largest_move_of_the_host_A": 0.04, "guest_Bader_charge_e": 0.51, "change_in_work_function_eV": 0.01, "segregation_energy_eV": -0.09}, "change_in_work_of_separation_eV_per_guest": {"r²SCAN": 0.48, "PBEsol": 0.42, "RPBE": 0.44}, "at_this_coverage": {"r²SCAN": {"J_m2": 0.08, "percent_of_the_clean_work": 1.7}}, "agreement": "The methods agree on the sign. In r²SCAN, PBEsol and RPBE it raises the work of this parting, which isn't the easiest. They span 0.06 eV, or 12% of the largest."}}, "structure": {"about": "The lowest form at the boundary, relaxed in r²SCAN, in Å, from the guest outwards. The boundary is normal to z.", "cell": [[6.684, 7.389, 0.0], [-6.684, 7.389, 0.0], [0.0, 0.0, 27.151]], "atoms": "Nb 0.00 0.00 0.00; Mo 0.00 -2.70 -0.05; Mo -2.23 2.01 -0.07; Mo 2.24 2.01 -0.07; Mo 0.00 2.75 1.24; Mo -2.23 0.64 2.05; Mo 2.23 0.64 2.05; Mo 0.00 2.82 -1.35; Mo 0.00 -1.32 2.86; Mo 0.00 -1.24 -2.94; Mo -2.23 0.71 -2.19; Mo 2.23 0.71 -2.19; Mo -2.22 -1.95 1.43; Mo 2.22 -1.95 1.43; Mo -2.23 -1.88 -1.51; Mo 2.23 -1.88 -1.51; Mo 0.00 1.35 3.42; Mo 0.00 1.44 -3.54; Mo -4.44 0.01 0.17; Mo 4.44 0.01 0.18; Mo 0.00 -3.88 -2.63; Mo 0.00 -3.97 2.52; Mo -2.23 3.44 2.52; Mo 2.23 3.44 2.52; Mo -2.23 -0.65 4.34; Mo 2.23 -0.65 4.34; Mo -2.22 3.52 -2.63; Mo 2.23 3.52 -2.63; Mo 2.23 -0.56 -4.45; Mo -2.23 -0.56 -4.45; Mo -2.23 4.78 -0.04; Mo 2.24 4.78 -0.04; Mo -2.23 -4.62 -1.36; Mo 2.23 -4.62 -1.36; Mo -2.22 -4.66 1.23; Mo 2.23 -4.66 1.23; Mo 0.00 -5.42 -0.08; Mo -4.45 -1.31 2.85; Mo 4.46 -1.31 2.85; Mo -4.45 -1.22 -2.92; Mo 4.46 -1.22 -2.92; Mo -2.23 -3.29 3.92; Mo 2.23 -3.29 3.92; Mo -2.23 -3.19 -4.01; Mo 2.24 -3.20 -4.01; Mo 0.00 5.44 1.43; Mo 0.00 4.10 3.92; Mo -2.23 2.06 4.85; Mo 2.23 2.06 4.85; Mo 0.00 5.53 -1.49; Mo 0.00 0.02 5.77; Mo -4.45 1.36 3.42; Mo 4.45 1.36 3.42; Mo 0.00 4.20 -4.01; Mo -2.22 2.15 -4.96; Mo 2.22 2.15 -4.96; Mo 0.00 0.11 -5.87; Mo -4.45 1.45 -3.56; Mo 4.45 1.45 -3.56; Mo 0.00 -2.65 5.32; Mo 0.00 -2.56 -5.42; Mo 0.00 2.71 6.25; Mo 0.00 2.81 -6.36; Mo 0.00 -6.67 -2.22; Mo 0.00 -6.75 2.06; Mo 0.00 -5.33 4.85; Mo 0.00 -5.23 -4.97; Mo -4.45 0.02 5.77; Mo 4.45 0.02 5.77; Mo -2.23 -1.99 6.74; Mo 2.23 -1.99 6.74; Mo -4.45 0.11 -5.88; Mo 4.45 0.11 -5.88; Mo 2.23 -1.90 -6.84; Mo -2.23 -1.90 -6.84; Mo -2.23 4.74 5.32; Mo 2.23 4.74 5.32; Mo 2.23 0.70 7.21; Mo -2.23 0.70 7.21; Mo -2.23 4.83 -5.42; Mo 2.23 4.83 -5.42; Mo -2.23 0.79 -7.32; Mo 2.23 0.80 -7.32; Mo 0.00 6.74 4.34; Mo 2.23 -4.68 6.25; Mo -2.23 -4.68 6.25; Mo 0.00 6.83 -4.45; Mo 2.23 -4.58 -6.36; Mo -2.23 -4.58 -6.36; Mo 0.00 -1.33 8.16; Mo 0.00 -1.23 -8.26; Mo 0.00 5.40 6.74; Mo 0.00 -3.99 7.71; Mo -2.23 3.40 7.70; Mo 2.23 3.40 7.70; Mo 0.00 1.35 8.62; Mo 0.00 -3.90 -7.81; Mo 0.00 5.49 -6.84; Mo 2.23 3.49 -7.81; Mo -2.23 3.49 -7.81; Mo 0.00 1.45 -8.74; Mo 4.45 -1.33 8.16; Mo -4.46 -1.33 8.16; Mo 4.45 -1.23 -8.26; Mo -4.46 -1.23 -8.26; Mo 4.46 1.35 8.62; Mo -4.46 1.35 8.62; Mo 0.00 -6.69 7.22; Mo 2.23 -0.70 9.57; Mo -2.23 -0.70 9.57; Mo 0.00 -6.59 -7.33; Mo 4.45 1.45 -8.74; Mo -4.46 1.45 -8.74; Mo 2.23 -0.59 -9.66; Mo -2.23 -0.59 -9.66; Mo 2.23 -3.32 9.13; Mo -2.23 -3.32 9.13; Mo 0.00 4.06 9.13; Mo 2.23 -3.23 -9.24; Mo -2.23 -3.23 -9.24; Mo 0.00 4.16 -9.24; Mo 2.23 2.06 10.02; Mo -2.23 2.06 10.02; Mo 2.23 2.15 -10.15; Mo -2.23 2.15 -10.15; Mo 0.00 -0.02 10.96; Mo 0.00 -2.66 10.66; Mo 0.00 -2.57 -10.72; Mo 0.00 0.08 -11.06; Mo 0.00 -5.33 10.02; Mo 0.00 -5.24 -10.15; Mo 0.00 6.69 9.58; Mo 0.00 2.79 11.37; Mo 0.00 6.80 -9.66; Mo 4.46 -0.02 10.96; Mo -4.46 -0.02 10.96; Mo 2.23 4.72 10.66; Mo -2.23 4.72 10.66; Mo 0.00 2.88 -11.53; Mo 4.45 0.08 -11.06; Mo -4.46 0.08 -11.06; Mo 2.23 4.82 -10.72; Mo -2.23 4.82 -10.72; Mo 2.23 0.72 12.23; Mo -2.23 0.72 12.23; Mo 2.23 -2.02 12.08; Mo -2.23 -2.02 12.08; Mo 2.23 -4.60 11.37; Mo -2.23 -4.60 11.37; Mo 2.23 -1.93 -12.14; Mo -2.23 -1.93 -12.14; Mo 2.23 0.79 -12.35; Mo -2.23 0.78 -12.35; Mo 2.23 -4.51 -11.53; Mo -2.23 -4.51 -11.52; Mo 0.00 5.37 12.08; Mo 0.00 5.46 -12.14; Mo 0.00 1.53 13.50; Mo 0.00 -1.25 13.54; Mo 0.00 -6.67 12.23; Mo 0.00 -3.89 -13.40; Mo 0.00 -6.60 -12.35; Mo 2.23 3.50 -13.40; Mo -2.23 3.50 -13.40; Mo 4.45 1.53 13.50; Mo -4.46 1.53 13.50; Mo 4.45 -1.25 13.54; Mo -4.46 -1.25 13.54"}, "run_times": ["relaxations with the learned potential PET-MAD, which propose the guest's sites, 3 runs (128 to 168 atoms): 77 to 198 s each on 16 vCPUs (AMD EPYC, Intel Xeon).", "r²SCAN relaxation in our DFT code, 4 runs (128 to 129 atoms): 177 to 837 s each on 8 vCPUs (AMD EPYC).", "r²SCAN single point, with a search for lower electronic states, in our DFT code, 10 runs (128 to 168 atoms): 340 to 2,050 s each on 16 vCPUs (AMD EPYC, Intel Xeon).", "PBEsol stresses of the perfect crystal, for its lattice, in our DFT code (1 atoms): 5 s on 16 vCPUs (AMD EPYC).", "PBEsol single point, with a search for lower electronic states, in our DFT code, 3 runs (128 to 168 atoms): 22 to 42 s each on one H200.", "PBEsol single point, with a search for lower electronic states, in our DFT code, 3 runs (128 to 168 atoms): 144 to 1,893 s each on 16 vCPUs (AMD EPYC, Intel Xeon).", "RPBE stresses of the perfect crystal, for its lattice, in our DFT code (1 atoms): 4 s on 16 vCPUs (AMD EPYC).", "RPBE single point, with a search for lower electronic states, in our DFT code, 3 runs (128 to 168 atoms): 23 to 32 s each on one H200.", "RPBE single point, with a search for lower electronic states, in our DFT code, 4 runs (128 to 168 atoms): 100 to 1,621 s each on 16 vCPUs (AMD EPYC, Intel Xeon).", "r²SCAN relaxation in our DFT code, 14 runs (168 atoms): 191 to 710 s each on 16 vCPUs (AMD EPYC, AMD EPYC 9R45, Intel Xeon, Intel Xeon 6975P-C).", "r²SCAN relaxation in our DFT code (168 atoms): 22 s on one H200.", "r²SCAN single point, with a search for lower electronic states, in our DFT code (168 atoms): 97 s on one H200.", "r²SCAN single point, with a search for lower electronic states, in our DFT code, in which at least one calculation stopped for want of memory, 2 runs: 151 to 337 s each on 16 vCPUs (AMD EPYC, AMD EPYC 9755).", "r²SCAN single point, with a search for lower electronic states, in our DFT code, 2 runs (168 atoms): 3,255 to 6,277 s each on 32 vCPUs (Intel Xeon).", "PBEsol single point, with a search for lower electronic states, in our DFT code (168 atoms): 33 s on one H100."]}